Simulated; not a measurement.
{"material": "F-43m CdTe(110) on Pnnm FeAs₂(010)", "family": "junctions of semiconductors and insulators", "design": {"substrate": "FeAs2", "film": "CdTe", "fit": 1}, "method": "One abrupt interface between two stoichiometric slabs in vacuum, at 0 K, with the film strained to the substrate. Indices are on the axes of each space group's standard setting. Each crystal was relaxed beforehand in r²SCAN+rVV10 in VASP. The learned potential PET-MAD ranked its faces and endings, and with D3 chose the arrangement, and but for magnetic metals and some other magnets set the film's thinning and inner displacements and each slab's far face, which DFT holds as they are. r²SCAN+rVV10 in our DFT code (PAW, 480 eV, dipole correction) relaxed up to 6 Å on each side of the interface, and the same atoms of each slab alone, for up to three pairs of endings. The values are those of the pair with the highest work of separation less the cost of its two cuts, which is the potential's less what the bare slabs gain in DFT. Band edges are those of the unstrained bulk crystals in HSE06, plus any spin–orbit shift from r²SCAN in VASP, lined up by the atoms' potentials in each slab's middle, and followed to the interface along any field there.", "check_against_measurements": {"summary": "The valence offsets were compared with published measurements on 103 pairs, whatever face was measured, and the conduction offsets on 40, many of them derived from measured gaps. They were 0.91 and 0.93 eV off (root mean square). Half of the valence offsets were within 0.38 eV, but 19 missed by over 1 eV, and the worst by 3.9 eV. Sorted afterwards, those with a face that is said to be made neutral by a partly filled plane, or with a warning of a field, did no better than predicting no change, and those with a gap of over 6 eV were about 1.2 eV off. The work and the dipole are unchecked. About a fifth of the library was added after this comparison: most of its magnets, ordered alloys and semimetals, every crystal of over 24 atoms, and those with Pr, Nd or a noble gas.", "properties": {"valence offset": {"bar": "missed, with a mean error in a change of 0.92 eV, against a bar of 0.35 and 1.76 for predicting no change", "least_change_taken_as_resolved": "0.95 eV"}, "conduction offset": {"bar": "missed, with a mean error in a change of 0.70 eV, against a bar of 0.35 and 1.42 for predicting no change", "least_change_taken_as_resolved": "0.95 eV"}}}, "known_limit": "Our DFT code often warns that a k-mesh, which is shifted off Γ, lacks the crystal's symmetry. For 107 bulk crystals with that warning, the HSE06 gaps were within 0.1 eV of VASP's. Its effect on the slabs is untested.", "warnings": ["FeAs₂ is taken to have no magnetic order, and so has no spin here, whether or not r²SCAN would give it a moment.", "Nothing tests how far the two crystals would react in time, or whether this interface could be grown. Other faces, endings or oxygen contents can give very different values."], "caution": "Some of these results are doubtful; see the notes after them.", "substrate": {"formula": "FeAs2", "space_group": "Pnnm", "lattice_lengths_A": [5.241, 5.952, 2.864], "face": "(010)", "cells_in_the_ending": 1, "outer_planes_before_relaxing": "As, Fe at 0.8 Å, As at 1.6 Å, As at 3.0 Å", "on_the_relaxed_bare_face": "each element's outermost atom lies at a depth of 0.0 Å for As and 1.0 Å for Fe", "hse06_gap_eV": 1.32, "r2scan_rvv10_gap_without_spin_orbit_coupling_eV": 0.52, "spin_orbit_coupling_included": true, "bare_ionisation_energy_eV": 5.92, "bare_electron_affinity_eV": 4.59}, "film": {"formula": "CdTe", "space_group": "F-43m", "lattice_lengths_A": [6.527, 6.527, 6.527], "face": "(110)", "cells_in_the_ending": 1, "outer_planes_before_relaxing": "CdTe, CdTe at 2.3 Å", "on_the_relaxed_bare_face": "each element's outermost atom lies at a depth of 0.0 Å for Te and 0.8 Å for Cd", "note": "The lattice lengths are the unstrained crystal's, and the bare levels the strained film's.", "hse06_gap_eV": 1.29, "r2scan_rvv10_gap_without_spin_orbit_coupling_eV": 1.17, "spin_orbit_coupling_included": true, "bare_ionisation_energy_eV": 5.44, "bare_electron_affinity_eV": 4.15}, "fit": "4 cells of CdTe(110) on 8 of FeAs₂(010), with [1-11] along [201], in 120.1 Å² and 272 atoms; the film is strained by +4.7% and −4.8% in the plane and −0.5% along its normal", "values": {"valence_offset_eV": 0.06, "conduction_offset_eV": 0.03, "work_of_separation_J_per_m2": 0.56, "shortest_distance_across_A": 2.59, "interface_dipole_eV": -0.41, "alignment": "between types I and II, as the two conduction edges are nearly level"}, "standard_errors": {}, "definitions": {"valence_offset_eV": "The film's valence edge less the substrate's.", "conduction_offset_eV": "The film's conduction edge less the substrate's.", "work_of_separation_J_per_m2": "The energy to part the interface into two relaxed slabs, with the film still strained.", "shortest_distance_across_A": "The shortest distance between an atom of the substrate and one of the film.", "interface_dipole_eV": "How far joining raises the film's levels against the substrate's, from where a common vacuum level puts them."}, "search": ["the learned potential PET-MAD, with D3's dispersion, relaxed 32 placings, and has a work of separation of 0.64 J/m² for this one", "FeAs₂ ends, before relaxing and in one cell of its face, in As, Fe at 0.8 Å, As at 1.6 Å, As at 3.0 Å", "CdTe ends, before relaxing and in one cell of its face, in CdTe, CdTe at 2.3 Å"], "other_endings": [], "bonding": "shortest distance across 2.59 Å (Cd–Fe, the film's atom first); contacts within 1.17 times their covalent radii and 0.7 Å of both atoms' shortest: Cd–Fe 1.7 per nm² at 2.59–2.71 Å, Cd–As 2.5 per nm² at 2.63–2.96 Å, Te–As 1.7 per nm² at 2.64–2.68 Å, Te–Fe 2.5 per nm² at 2.73–2.98 Å", "structure": {"cell_A": [[2.864, 10.482, 0.0], [-11.454, 0.0, 0.0], [0.0, 0.0, 60.48]], "symbols": "As Fe As As Fe As As Fe As As Fe As As Fe As As Fe As As Fe As As Fe As As Fe As As Fe As As Fe As As Fe As As Fe As As Fe As As Fe As As Fe As As Fe As As Fe As As Fe As As Fe As As Fe As As Fe As As Fe As As Fe As As Fe As As Fe As As Fe As As Fe As As Fe As As Fe As As Fe As As Fe As As Fe As As Fe As As Fe As As Fe As As Fe As As Fe As As Fe As As Fe As As Fe As As Fe As As Fe As As Fe As As Fe As As Fe As As Fe As As Fe As As Fe As As Fe As As Fe As As Fe As As Fe As As Fe As As Fe As As Fe As As Fe As As Fe As As Fe As As Fe As As Fe As As Fe As As Fe As As Fe As Cd Te Cd Te Cd Te Cd Te Cd Te Cd Te Cd Te Cd Te Cd Te Cd Te Cd Te Cd Te Cd Te Cd Te Cd Te Cd Te Cd Te Cd Te Cd Te Cd Te Cd Te Cd Te Cd Te Cd Te Cd Te Cd Te Cd Te Cd Te Cd Te Cd Te Cd Te Cd Te Cd Te Cd Te Cd Te Cd Te Cd Te Cd Te Cd Te Cd Te", "substrate_atoms": 192, "positions_from_the_learned_potential_A": [[-8.59, 4.29, 7.68], [-7.16, 2.69, 8.64], [-8.59, 0.96, 9.32], [-7.16, 3.56, 10.71], [-8.59, 0.0, 11.5], [-7.16, 1.67, 12.31], [-8.59, 4.31, 13.63], [-7.16, 2.62, 14.45], [-8.59, 0.94, 15.27], [-7.16, 3.56, 16.61], [-8.59, 0.0, 17.43], [-7.16, 1.69, 18.25], [-8.59, 4.31, 19.59], [-7.16, 2.62, 20.4], [-8.59, 0.94, 21.22], [-7.16, 3.56, 22.56], [-8.59, 0.0, 23.38], [-7.16, 1.69, 24.2], [-8.61, 4.29, 25.52], [-7.17, 2.63, 26.32], [-8.6, 0.94, 27.19], [-7.17, 3.59, 28.43], [-8.56, 0.08, 29.35], [-7.17, 1.82, 30.14], [-8.59, 9.53, 7.68], [-7.16, 7.93, 8.64], [-8.59, 6.2, 9.32], [-7.16, 8.8, 10.71], [-8.59, 5.25, 11.5], [-7.16, 6.91, 12.31], [-8.59, 9.55, 13.63], [-7.16, 7.86, 14.45], [-8.59, 6.18, 15.27], [-7.16, 8.8, 16.61], [-8.59, 5.24, 17.43], [-7.16, 6.93, 18.25], [-8.59, 9.55, 19.59], [-7.16, 7.86, 20.4], [-8.59, 6.18, 21.22], [-7.16, 8.8, 22.56], [-8.59, 5.24, 23.38], [-7.16, 6.93, 24.2], [-8.58, 9.54, 25.53], [-7.16, 7.87, 26.35], [-8.6, 6.17, 27.12], [-7.11, 8.81, 28.55], [-8.58, 5.28, 29.24], [-7.09, 6.79, 30.1], [-5.72, 4.29, 7.68], [-4.3, 2.69, 8.64], [-5.72, 0.96, 9.32], [-4.29, 3.56, 10.71], [-5.72, 0.0, 11.5], [-4.29, 1.67, 12.31], [-5.73, 4.31, 13.63], [-4.3, 2.62, 14.45], [-5.73, 0.94, 15.27], [-4.3, 3.56, 16.61], [-5.73, 0.0, 17.43], [-4.3, 1.69, 18.25], [-5.73, 4.31, 19.59], [-4.3, 2.62, 20.4], [-5.73, 0.94, 21.22], [-4.3, 3.56, 22.56], [-5.73, 0.0, 23.38], [-4.3, 1.69, 24.2], [-5.73, 4.28, 25.5], [-4.29, 2.61, 26.35], [-5.75, 0.94, 27.13], [-4.26, 3.64, 28.44], [-5.77, 0.06, 29.25], [-4.31, 1.67, 29.98], [-5.72, 9.53, 7.68], [-4.3, 7.93, 8.64], [-5.72, 6.2, 9.32], [-4.29, 8.8, 10.71], [-5.72, 5.25, 11.5], [-4.29, 6.91, 12.31], [-5.73, 9.55, 13.63], [-4.3, 7.86, 14.45], [-5.73, 6.18, 15.27], [-4.3, 8.8, 16.61], [-5.73, 5.24, 17.43], [-4.3, 6.93, 18.25], [-5.73, 9.55, 19.59], [-4.3, 7.86, 20.4], [-5.73, 6.18, 21.22], [-4.3, 8.8, 22.56], [-5.73, 5.24, 23.38], [-4.3, 6.93, 24.2], [-5.73, 9.55, 25.55], [-4.3, 7.87, 26.34], [-5.72, 6.17, 27.1], [-4.31, 8.81, 28.52], [-5.7, 5.25, 29.15], [-4.31, 6.86, 30.13], [-2.86, 4.29, 7.68], [-1.43, 2.69, 8.64], [-2.86, 0.96, 9.32], [-1.43, 3.56, 10.71], [-2.86, 0.0, 11.5], [-1.43, 1.67, 12.31], [-2.86, 4.31, 13.63], [-1.43, 2.62, 14.45], [-2.86, 0.94, 15.27], [-1.43, 3.56, 16.61], [-2.86, 0.0, 17.43], [-1.43, 1.69, 18.25], [-2.86, 4.31, 19.59], [-1.43, 2.62, 20.4], [-2.86, 0.94, 21.22], [-1.43, 3.56, 22.56], [-2.86, 0.0, 23.38], [-1.43, 1.69, 24.2], [-2.86, 4.28, 25.51], [-1.42, 2.62, 26.35], [-2.86, 0.94, 27.12], [-1.41, 3.59, 28.53], [-2.85, 0.02, 29.22], [-1.42, 1.65, 30.08], [-2.86, 9.53, 7.68], [-1.43, 7.93, 8.64], [-2.86, 6.2, 9.32], [-1.43, 8.8, 10.71], [-2.86, 5.25, 11.5], [-1.43, 6.91, 12.31], [-2.86, 9.55, 13.63], [-1.43, 7.86, 14.45], [-2.86, 6.18, 15.27], [-1.43, 8.8, 16.61], [-2.86, 5.24, 17.43], [-1.43, 6.93, 18.25], [-2.86, 9.55, 19.59], [-1.43, 7.86, 20.4], [-2.86, 6.18, 21.22], [-1.43, 8.8, 22.56], [-2.86, 5.24, 23.38], [-1.43, 6.93, 24.2], [-2.88, 9.54, 25.52], [-1.44, 7.87, 26.32], [-2.86, 6.18, 27.11], [-1.48, 8.84, 28.44], [-2.86, 5.32, 29.2], [-1.56, 7.05, 30.15], [0.0, 4.29, 7.68], [-10.02, 2.69, 8.64], [0.0, 0.96, 9.32], [-10.02, 3.56, 10.71], [-11.45, 0.0, 11.5], [-10.02, 1.67, 12.31], [0.0, 4.31, 13.63], [-10.02, 2.62, 14.45], [-0.0, 0.94, 15.27], [-10.02, 3.56, 16.61], [0.0, 0.0, 17.43], [-10.02, 1.69, 18.25], [0.0, 4.31, 19.59], [-10.02, 2.62, 20.4], [-0.0, 0.94, 21.22], [-10.02, 3.56, 22.56], [0.0, 0.0, 23.38], [-10.02, 1.69, 24.2], [-0.0, 4.3, 25.55], [-10.04, 2.63, 26.36], [0.02, 0.92, 27.17], [-10.06, 3.56, 28.57], [2.84, 10.44, 29.32], [-10.05, 1.69, 30.23], [0.0, 9.53, 7.68], [1.43, 7.93, 8.64], [0.0, 6.2, 9.32], [1.43, 8.8, 10.71], [0.0, 5.25, 11.5], [1.43, 6.91, 12.31], [-0.0, 9.55, 13.63], [1.43, 7.86, 14.45], [-0.0, 6.18, 15.27], [1.43, 8.8, 16.61], [0.0, 5.24, 17.43], [1.43, 6.93, 18.25], [-0.0, 9.55, 19.59], [1.43, 7.86, 20.4], [-0.0, 6.18, 21.22], [1.43, 8.8, 22.56], [0.0, 5.24, 23.38], [1.43, 6.93, 24.2], [-0.01, 9.54, 25.5], [1.43, 7.87, 26.3], [-0.02, 6.19, 27.17], [1.42, 8.87, 28.34], [-0.07, 5.38, 29.39], [1.49, 7.0, 29.86], [-5.83, 3.88, 51.96], [-4.86, 6.32, 52.8], [-1.51, 2.17, 50.4], [-4.36, 2.26, 50.26], [-5.52, 3.52, 48.02], [-4.77, 6.23, 48.02], [-5.87, 7.45, 45.72], [-4.41, 2.3, 45.72], [-5.52, 3.52, 43.43], [-4.77, 6.23, 43.43], [-1.58, 2.21, 41.13], [-4.41, 2.3, 41.13], [-5.52, 3.52, 38.83], [-4.77, 6.23, 38.83], [-1.58, 2.21, 36.54], [-4.41, 2.3, 36.54], [-5.56, 3.74, 34.39], [-4.74, 6.35, 34.2], [-1.54, 2.51, 32.54], [-4.29, 1.98, 32.61], [-2.25, 6.5, 51.96], [-1.28, 8.94, 52.8], [-9.38, 4.79, 50.4], [-0.78, 4.88, 50.26], [-1.94, 6.14, 48.02], [-1.19, 8.85, 48.02], [-2.29, 10.07, 45.72], [-0.83, 4.92, 45.72], [-1.94, 6.14, 43.43], [-1.19, 8.85, 43.43], [-9.45, 4.83, 41.13], [-0.83, 4.92, 41.13], [-1.94, 6.14, 38.83], [-1.19, 8.85, 38.83], [-9.45, 4.83, 36.54], [-0.83, 4.92, 36.54], [-1.79, 6.03, 34.07], [-1.27, 8.77, 34.26], [-8.73, 4.1, 31.54], [-0.17, 4.85, 32.04], [-9.41, 1.26, 51.96], [-8.44, 3.7, 52.8], [-2.22, 10.03, 50.4], [-5.08, 10.13, 50.26], [-9.1, 0.9, 48.02], [-8.35, 3.61, 48.02], [-9.45, 4.83, 45.72], [-5.13, 10.16, 45.72], [-9.1, 0.9, 43.43], [-8.35, 3.61, 43.43], [-2.29, 10.07, 41.13], [-5.13, 10.16, 41.13], [-9.1, 0.9, 38.83], [-8.35, 3.61, 38.83], [-2.29, 10.07, 36.54], [-5.13, 10.16, 36.54], [-8.8, 0.87, 34.1], [-8.3, 3.61, 34.27], [-2.1, 9.44, 31.65], [-5.04, 9.89, 31.88], [1.33, 9.12, 51.96], [-0.57, 1.08, 52.8], [-5.8, 7.41, 50.4], [-8.66, 7.51, 50.26], [1.64, 8.76, 48.02], [-0.48, 0.99, 48.02], [-1.58, 2.21, 45.72], [-8.71, 7.54, 45.72], [1.64, 8.76, 43.43], [-0.48, 0.99, 43.43], [-5.87, 7.45, 41.13], [-8.71, 7.54, 41.13], [1.64, 8.76, 38.83], [-0.48, 0.99, 38.83], [-5.87, 7.45, 36.54], [-8.71, 7.54, 36.54], [1.49, 8.94, 34.44], [-0.21, 0.98, 34.43], [-6.61, 7.68, 32.5], [2.1, 8.98, 31.56]], "relaxed_positions_A": [[-8.59, 4.29, 7.68], [-7.16, 2.69, 8.64], [-8.59, 0.96, 9.32], [-7.16, 3.56, 10.71], [-8.59, 0.0, 11.5], [-7.16, 1.67, 12.31], [-8.59, 4.31, 13.63], [-7.16, 2.62, 14.45], [-8.59, 0.94, 15.27], [-7.16, 3.56, 16.61], [-8.59, 0.0, 17.43], [-7.16, 1.69, 18.25], [-8.59, 4.31, 19.59], [-7.16, 2.62, 20.4], [-8.59, 0.94, 21.22], [-7.16, 3.56, 22.56], [-8.59, 0.0, 23.38], [-7.16, 1.69, 24.2], [-8.6, 4.29, 25.53], [-7.17, 2.62, 26.34], [-8.59, 0.95, 27.22], [-7.15, 3.54, 28.49], [-8.56, 0.08, 29.39], [-7.13, 1.76, 30.21], [-8.59, 9.53, 7.68], [-7.16, 7.93, 8.64], [-8.59, 6.2, 9.32], [-7.16, 8.8, 10.71], [-8.59, 5.25, 11.5], [-7.16, 6.91, 12.31], [-8.59, 9.55, 13.63], [-7.16, 7.86, 14.45], [-8.59, 6.18, 15.27], [-7.16, 8.8, 16.61], [-8.59, 5.24, 17.43], [-7.16, 6.93, 18.25], [-8.59, 9.55, 19.59], [-7.16, 7.86, 20.4], [-8.59, 6.18, 21.22], [-7.16, 8.8, 22.56], [-8.59, 5.24, 23.38], [-7.16, 6.93, 24.2], [-8.57, 9.54, 25.54], [-7.15, 7.86, 26.38], [-8.59, 6.17, 27.14], [-7.1, 8.79, 28.6], [-8.56, 5.26, 29.27], [-7.07, 6.79, 30.14], [-5.72, 4.29, 7.68], [-4.3, 2.69, 8.64], [-5.72, 0.96, 9.32], [-4.29, 3.56, 10.71], [-5.72, 0.0, 11.5], [-4.29, 1.67, 12.31], [-5.73, 4.31, 13.63], [-4.3, 2.62, 14.45], [-5.73, 0.94, 15.27], [-4.3, 3.56, 16.61], [-5.73, 0.0, 17.43], [-4.3, 1.69, 18.25], [-5.73, 4.31, 19.59], [-4.3, 2.62, 20.4], [-5.73, 0.94, 21.22], [-4.3, 3.56, 22.56], [-5.73, 0.0, 23.38], [-4.3, 1.69, 24.2], [-5.73, 4.28, 25.52], [-4.28, 2.61, 26.36], [-5.74, 0.93, 27.15], [-4.26, 3.61, 28.46], [-5.69, 0.04, 29.24], [-4.31, 1.64, 30.01], [-5.72, 9.53, 7.68], [-4.3, 7.93, 8.64], [-5.72, 6.2, 9.32], [-4.29, 8.8, 10.71], [-5.72, 5.25, 11.5], [-4.29, 6.91, 12.31], [-5.73, 9.55, 13.63], [-4.3, 7.86, 14.45], [-5.73, 6.18, 15.27], [-4.3, 8.8, 16.61], [-5.73, 5.24, 17.43], [-4.3, 6.93, 18.25], [-5.73, 9.55, 19.59], [-4.3, 7.86, 20.4], [-5.73, 6.18, 21.22], [-4.3, 8.8, 22.56], [-5.73, 5.24, 23.38], [-4.3, 6.93, 24.2], [-5.72, 9.56, 25.57], [-4.29, 7.87, 26.37], [-5.72, 6.18, 27.12], [-4.29, 8.79, 28.61], [-5.69, 5.25, 29.16], [-4.28, 6.82, 30.24], [-2.86, 4.29, 7.68], [-1.43, 2.69, 8.64], [-2.86, 0.96, 9.32], [-1.43, 3.56, 10.71], [-2.86, 0.0, 11.5], [-1.43, 1.67, 12.31], [-2.86, 4.31, 13.63], [-1.43, 2.62, 14.45], [-2.86, 0.94, 15.27], [-1.43, 3.56, 16.61], [-2.86, 0.0, 17.43], [-1.43, 1.69, 18.25], [-2.86, 4.31, 19.59], [-1.43, 2.62, 20.4], [-2.86, 0.94, 21.22], [-1.43, 3.56, 22.56], [-2.86, 0.0, 23.38], [-1.43, 1.69, 24.2], [-2.85, 4.28, 25.53], [-1.41, 2.62, 26.38], [-2.85, 0.93, 27.13], [-1.4, 3.57, 28.57], [-2.86, 0.02, 29.22], [-1.41, 1.62, 30.13], [-2.86, 9.53, 7.68], [-1.43, 7.93, 8.64], [-2.86, 6.2, 9.32], [-1.43, 8.8, 10.71], [-2.86, 5.25, 11.5], [-1.43, 6.91, 12.31], [-2.86, 9.55, 13.63], [-1.43, 7.86, 14.45], [-2.86, 6.18, 15.27], [-1.43, 8.8, 16.61], [-2.86, 5.24, 17.43], [-1.43, 6.93, 18.25], [-2.86, 9.55, 19.59], [-1.43, 7.86, 20.4], [-2.86, 6.18, 21.22], [-1.43, 8.8, 22.56], [-2.86, 5.24, 23.38], [-1.43, 6.93, 24.2], [-2.87, 9.54, 25.52], [-1.43, 7.86, 26.33], [-2.85, 6.19, 27.13], [-1.45, 8.81, 28.47], [-2.85, 5.3, 29.21], [-1.52, 7.04, 30.17], [0.0, 4.29, 7.68], [-10.02, 2.69, 8.64], [0.0, 0.96, 9.32], [-10.02, 3.56, 10.71], [-11.45, 0.0, 11.5], [-10.02, 1.67, 12.31], [0.0, 4.31, 13.63], [-10.02, 2.62, 14.45], [0.0, 0.94, 15.27], [-10.02, 3.56, 16.61], [0.0, 0.0, 17.43], [-10.02, 1.69, 18.25], [0.0, 4.31, 19.59], [-10.02, 2.62, 20.4], [0.0, 0.94, 21.22], [-10.02, 3.56, 22.56], [0.0, 0.0, 23.38], [-10.02, 1.69, 24.2], [0.01, 4.3, 25.56], [-10.03, 2.62, 26.38], [0.03, 0.93, 27.19], [-10.04, 3.54, 28.61], [2.84, 10.44, 29.31], [-10.04, 1.68, 30.29], [0.0, 9.53, 7.68], [1.43, 7.93, 8.64], [0.0, 6.2, 9.32], [1.43, 8.8, 10.71], [0.0, 5.25, 11.5], [1.43, 6.91, 12.31], [0.0, 9.55, 13.63], [1.43, 7.86, 14.45], [0.0, 6.18, 15.27], [1.43, 8.8, 16.61], [0.0, 5.24, 17.43], [1.43, 6.93, 18.25], [0.0, 9.55, 19.59], [1.43, 7.86, 20.4], [0.0, 6.18, 21.22], [1.43, 8.8, 22.56], [0.0, 5.24, 23.38], [1.43, 6.93, 24.2], [-0.0, 9.53, 25.51], [1.43, 7.86, 26.32], [-0.01, 6.19, 27.19], [1.44, 8.85, 28.39], [-0.07, 5.37, 29.41], [1.5, 6.96, 29.92], [-5.9, 3.9, 52.03], [-4.93, 6.35, 52.88], [-1.57, 2.2, 50.48], [-4.43, 2.29, 50.34], [-5.58, 3.55, 48.09], [-4.84, 6.25, 48.09], [-5.94, 7.48, 45.8], [-4.48, 2.32, 45.8], [-5.58, 3.55, 43.5], [-4.84, 6.25, 43.5], [-1.64, 2.24, 41.21], [-4.48, 2.32, 41.21], [-5.58, 3.55, 38.91], [-4.84, 6.25, 38.91], [-1.64, 2.24, 36.62], [-4.48, 2.32, 36.62], [-5.62, 3.78, 34.48], [-4.84, 6.4, 34.26], [-1.54, 2.51, 32.61], [-4.31, 2.06, 32.62], [-2.32, 6.52, 52.03], [-1.35, 8.97, 52.88], [-9.45, 4.82, 50.48], [-0.85, 4.91, 50.34], [-2.0, 6.17, 48.09], [-1.26, 8.88, 48.09], [-2.36, 10.1, 45.8], [-0.9, 4.94, 45.8], [-2.0, 6.17, 43.5], [-1.26, 8.88, 43.5], [-9.52, 4.86, 41.21], [-0.9, 4.94, 41.21], [-2.0, 6.17, 38.91], [-1.26, 8.88, 38.91], [-9.52, 4.86, 36.62], [-0.9, 4.94, 36.62], [-1.85, 6.07, 34.13], [-1.38, 8.82, 34.33], [-8.67, 4.14, 31.6], [-0.23, 4.88, 32.14], [-9.48, 1.28, 52.03], [-8.51, 3.73, 52.88], [-2.29, 10.06, 50.48], [-5.14, 10.15, 50.34], [-9.16, 0.93, 48.09], [-8.42, 3.63, 48.09], [-9.52, 4.86, 45.8], [-5.19, 10.19, 45.8], [-9.16, 0.93, 43.5], [-8.42, 3.63, 43.5], [-2.36, 10.1, 41.21], [-5.19, 10.19, 41.21], [-9.16, 0.93, 38.91], [-8.42, 3.63, 38.91], [-2.36, 10.1, 36.62], [-5.19, 10.19, 36.62], [-8.9, 0.9, 34.18], [-8.37, 3.63, 34.35], [-2.28, 9.47, 31.68], [-5.22, 9.88, 31.98], [1.26, 9.14, 52.03], [-0.63, 1.11, 52.88], [-5.87, 7.44, 50.48], [-8.72, 7.53, 50.34], [1.58, 8.79, 48.09], [-0.54, 1.01, 48.09], [-1.64, 2.24, 45.8], [-8.77, 7.57, 45.8], [1.58, 8.79, 43.5], [-0.54, 1.01, 43.5], [-5.94, 7.48, 41.21], [-8.77, 7.57, 41.21], [1.58, 8.79, 38.91], [-0.54, 1.01, 38.91], [-5.94, 7.48, 36.62], [-8.77, 7.57, 36.62], [1.37, 8.91, 34.54], [-0.3, 0.96, 34.54], [-6.79, 7.67, 32.6], [2.04, 8.88, 31.71]], "largest_force_eV_per_A": 0.047}, "notes_on_the_results": {"warnings": ["Alone, the slab of FeAs₂ has states deep in its gap, as a face that isn't fully reconstructed does. Its bare levels, the dipole and the work may therefore be far from a real surface's, and so may the line-up where the crystals hardly bond.", "The joined cell has next to no gap in r²SCAN, so the offsets depend on how the states there are filled.", "The joined cell has rearranged, moving an atom of Te in CdTe by 1.5 Å, and another search could end elsewhere."]}, "run_times": ["structure search with the learned potential PET-MAD and D3 (272 atoms): 521 s on 16 vCPUs (AMD EPYC).", "r²SCAN+rVV10 potentials and edges of a bulk crystal in our DFT code, 2 runs (2 to 6 atoms): 4 to 11 s each on 16 vCPUs (AMD EPYC).", "HSE06 band edges of a bulk crystal in our DFT code, 2 runs (2 to 6 atoms): 8 to 9 s each on 16 vCPUs (AMD EPYC).", "r²SCAN+rVV10 relaxation of a slab in our DFT code, 3 runs (80 to 272 atoms): 113 to 2,366 s each on 16 vCPUs (Intel Xeon).", "r²SCAN+rVV10 single point of a slab in our DFT code, 3 runs (80 to 272 atoms): 64 to 707 s each on 16 vCPUs (Intel Xeon)."]}